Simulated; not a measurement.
{"material": "Pm-3m YbHg(100) on I4₁/a SrMoO₄(001)", "family": "metals on semiconductors and insulators", "design": {"substrate": "SrMoO4", "film": "YbHg", "fit": 1}, "method": "One abrupt interface between two stoichiometric slabs in vacuum, at 0 K, with the film strained to the substrate. Indices are on the axes of each space group's standard setting. Each crystal was relaxed beforehand in r²SCAN+rVV10 in VASP. The learned potential PET-MAD ranked its faces and endings, and with D3 chose the arrangement, and but for magnetic metals and some other magnets set the film's thinning and inner displacements and each slab's far face, which DFT holds as they are. r²SCAN+rVV10 in our DFT code (PAW, 480 eV, dipole correction) relaxed up to 6 Å on each side of the interface, and the same atoms of each slab alone, for up to three pairs of endings. The values are those of the pair with the highest work of separation less the cost of its two cuts, which is the potential's less what the bare slabs gain in DFT. Band edges are those of the unstrained bulk crystals in HSE06, plus any spin–orbit shift from r²SCAN in VASP, lined up by the atoms' potentials in each slab's middle, and followed to the interface along any field there.", "check_against_measurements": {"summary": "The barriers were compared with published measurements on 249 pairs, whatever face was measured and with a pair's two barriers related by its measured gap, and were 0.45 eV off for electrons and 0.53 for holes (root mean square), with the largest misses on wide gaps. Their differences between two substrates under one metal beat predicting none, though for electrons only narrowly without the gaps of over 5 eV, but those between two metals on one substrate didn't: they were 0.44 eV off against 0.38, though 70% of those measured at 0.2 eV or more had the right sign. The works were compared with those of 62 pairs, mostly from liquid drops on ceramics or glass and then raised by 28% (the median by which the solid metals' calculated surface energies exceed their liquids' measured surface tensions), and were 0.76 J/m² too high on average, most of all on nitrides, SiC and diamond, and their differences were worse than predicting none (1.04 against 0.54 J/m²). The dipole is unchecked. Where two metals' barriers were calculated to differ by 0.65 eV or more, the measured difference was typically a third of that, so a ranking of metals is the calculation's, and may not hold in real contacts. The 25 electron barriers that were calculated at 0.6 eV or less, with 1.5 eV or more for holes, were 0.5 eV too low on average. About a fifth of the library was added after this comparison: most of its magnets, ordered alloys and semimetals, every crystal of over 24 atoms, and those with Pr, Nd or a noble gas. Eleven electron barriers with those metals, seven of them Cr's, were then 0.77 eV off, or 0.43 without Cr on BN, which was 2.2 eV too low. Three more were stopped unfinished.", "properties": {"electron barrier": {"bar": "missed, with an error in a change of substrate of 0.63 eV, against a bar of 0.40 and 1.31 for predicting no change", "least_change_taken_as_resolved": "0.65 eV"}, "hole barrier": {"bar": "missed, with an error in a change of substrate of 0.80 eV, against a bar of 0.40 and 1.71 for predicting no change", "least_change_taken_as_resolved": "0.8 eV"}}, "failed": {"a barrier's change between two metals on one substrate": "an error of 0.44 eV, against a bar of 0.40 and 0.38 for predicting no change", "work of separation": "an error in a change of 1.04 J/m², against a bar of 0.45 and 0.54 for predicting no change"}}, "warnings": ["Nothing tests how far the two crystals would react in time, or whether this interface could be grown. Other faces, endings or oxygen contents can give very different values."], "caution": "Some of these results are doubtful; see the notes after them.", "substrate": {"formula": "SrMoO4", "space_group": "I4_1/a", "lattice_lengths_A": [5.392, 5.392, 11.893], "face": "(001)", "cells_in_the_ending": 1, "outer_planes_before_relaxing": "O₂, SrMo at 1.0 Å, O₂ at 2.0 Å, O₂ at 3.0 Å", "on_the_relaxed_bare_face": "each element's outermost atom lies at a depth of 0.0 Å for O, 1.0 Å for Sr and 1.0 Å for Mo", "hse06_gap_eV": 5.18, "r2scan_rvv10_gap_without_spin_orbit_coupling_eV": 4.1, "spin_orbit_coupling_included": true, "bare_ionisation_energy_eV": 8.21, "bare_electron_affinity_eV": 3.02}, "film": {"formula": "YbHg", "space_group": "Pm-3m", "lattice_lengths_A": [3.637, 3.637, 3.637], "face": "(100)", "cells_in_the_ending": 1, "outer_planes_before_relaxing": "Yb, Hg at 1.8 Å", "on_the_relaxed_bare_face": "each element's outermost atom lies at a depth of 0.0 Å for Yb and 1.6 Å for Hg", "note": "The lattice lengths are the unstrained crystal's, and the bare levels the strained film's.", "bare_work_function_eV": 2.97}, "fit": "2 cells of YbHg(100) on 1 of SrMoO₄(001), with [01-1] along [100], in 29.1 Å² and 58 atoms; the film is strained by +4.8% and +4.8% in the plane and −5.2% along its normal", "values": {"electron_barrier_eV": 0.43, "hole_barrier_eV": 4.76, "work_of_separation_J_per_m2": 1.55, "shortest_distance_across_A": 2.24, "interface_dipole_eV": -0.48}, "standard_errors": {"electron_barrier_eV": 0.2, "hole_barrier_eV": 0.2, "interface_dipole_eV": 0.2}, "definitions": {"electron_barrier_eV": "The substrate's conduction edge less the Fermi level.", "hole_barrier_eV": "The Fermi level less the substrate's valence edge.", "work_of_separation_J_per_m2": "The energy to part the interface into two relaxed slabs, with the film still strained.", "shortest_distance_across_A": "The shortest distance between an atom of the substrate and one of the film.", "interface_dipole_eV": "How far joining raises the film's levels against the substrate's, from where a common vacuum level puts them.", "standard_errors": "Rough allowances for tied endings, a field in a slab, charge in r²SCAN's bands or a semimetal's gap on the k-mesh. They aren't statistical, and leave out the method's own error."}, "search": ["the learned potential PET-MAD, with D3's dispersion, relaxed 32 placings of 2 pairs of endings, and has a work of separation of 1.38 J/m² for this one", "SrMoO₄ ends, before relaxing and in one cell of its face, in O₂, SrMo at 1.0 Å, O₂ at 2.0 Å, O₂ at 3.0 Å", "YbHg ends, before relaxing and in one cell of its face, in Yb, Hg at 1.8 Å", "the potential has no spin, and was given Ca in place of Yb"], "other_endings": ["in the same DFT with YbHg ending in Hg, Yb at 1.8 Å, which ranks 1.14 J/m² behind: electron barrier 0.80 eV, hole barrier 4.39 eV, dipole +0.22 eV and work of separation 0.44 J/m², with a bare work function of 4.04 eV for YbHg and Hg–O nearest across (its joined cell's furthest atom, of Hg, moved 0.16 Å)"], "bonding": "shortest distance across 2.24 Å (Yb–O, the film's atom first); contacts within 1.17 times their covalent radii and 0.7 Å of both atoms' shortest: Yb–O 13.8 per nm² at 2.24–2.37 Å", "structure": {"cell_A": [[5.392, 0.0, 0.0], [0.0, 5.392, 0.0], [0.0, 0.0, 48.0]], "symbols": "O O Sr Mo O O O O Sr Mo O O O O Sr Mo O O O O Sr Mo O O O O Sr Mo O O O O Sr Mo O O O O Sr Mo O O Hg Yb Hg Yb Hg Yb Hg Yb Hg Yb Hg Yb Hg Yb Hg Yb", "substrate_atoms": 42, "positions_from_the_learned_potential_A": [[0.83, 4.21, 7.11], [4.55, 1.18, 7.11], [2.69, 2.7, 8.08], [5.39, 0.0, 8.1], [4.1, 4.54, 9.02], [1.29, 0.85, 9.02], [1.27, 3.49, 10.04], [4.12, 1.9, 10.03], [2.69, 0.0, 11.0], [5.39, 2.7, 10.99], [4.63, 3.95, 11.98], [0.76, 1.44, 11.98], [3.46, 1.42, 13.0], [1.93, 3.97, 13.0], [5.39, 5.39, 13.98], [2.7, 2.7, 13.98], [1.42, 1.93, 14.96], [3.97, 3.46, 14.96], [3.97, 0.76, 15.98], [1.42, 4.63, 15.98], [5.39, 2.7, 16.96], [2.7, 5.39, 16.96], [1.93, 1.27, 17.94], [3.46, 4.12, 17.94], [0.76, 4.12, 18.95], [4.63, 1.27, 18.95], [2.7, 2.7, 19.93], [5.39, 5.39, 19.93], [4.12, 4.63, 20.91], [1.27, 0.76, 20.91], [1.28, 3.48, 21.96], [4.19, 1.88, 21.97], [2.66, 0.04, 22.86], [0.01, 2.74, 22.92], [4.54, 4.01, 23.81], [0.91, 1.65, 24.05], [3.55, 1.44, 24.88], [1.83, 4.19, 25.05], [5.26, 5.38, 25.69], [2.51, 2.64, 25.69], [1.47, 1.68, 26.95], [3.7, 3.55, 26.92], [5.23, 5.29, 40.89], [5.24, 2.6, 39.16], [5.24, 5.3, 37.33], [5.24, 2.6, 35.53], [5.24, 5.3, 33.8], [5.24, 2.6, 31.96], [5.25, 5.3, 30.0], [5.22, 2.61, 28.32], [2.54, 2.59, 40.89], [2.54, 5.29, 39.16], [2.54, 2.6, 37.33], [2.54, 5.3, 35.53], [2.54, 2.6, 33.8], [2.55, 5.29, 31.93], [2.54, 2.59, 30.25], [2.56, 5.28, 28.19]], "relaxed_positions_A": [[0.83, 4.21, 7.11], [4.55, 1.18, 7.11], [2.69, 2.7, 8.08], [5.39, 0.0, 8.1], [4.1, 4.54, 9.02], [1.29, 0.85, 9.02], [1.27, 3.49, 10.04], [4.12, 1.9, 10.03], [2.69, 0.0, 11.0], [5.39, 2.7, 10.99], [4.63, 3.95, 11.98], [0.76, 1.44, 11.98], [3.46, 1.42, 13.0], [1.93, 3.97, 13.0], [5.39, 5.39, 13.98], [2.7, 2.7, 13.98], [1.42, 1.93, 14.96], [3.97, 3.46, 14.96], [3.97, 0.76, 15.98], [1.42, 4.63, 15.98], [5.39, 2.7, 16.96], [2.7, 5.39, 16.96], [1.93, 1.27, 17.94], [3.46, 4.12, 17.94], [0.76, 4.12, 18.95], [4.63, 1.27, 18.95], [2.7, 2.7, 19.93], [5.39, 5.39, 19.93], [4.12, 4.63, 20.91], [1.27, 0.76, 20.91], [1.27, 3.5, 21.91], [4.18, 1.86, 21.92], [2.66, 0.04, 22.89], [0.0, 2.73, 22.89], [4.53, 4.01, 23.79], [0.94, 1.67, 24.02], [3.57, 1.41, 24.84], [1.82, 4.21, 25.0], [5.26, 5.38, 25.68], [2.5, 2.64, 25.6], [1.46, 1.65, 26.93], [3.66, 3.55, 26.9], [5.25, 5.29, 40.57], [5.25, 2.6, 38.83], [5.25, 5.3, 37.0], [5.25, 2.6, 35.2], [5.25, 5.3, 33.48], [5.25, 2.6, 31.72], [5.25, 5.31, 29.82], [5.24, 2.61, 28.19], [2.55, 2.59, 40.57], [2.55, 5.3, 38.83], [2.55, 2.6, 37.0], [2.55, 5.3, 35.2], [2.55, 2.6, 33.48], [2.55, 5.3, 31.67], [2.55, 2.6, 30.06], [2.56, 5.28, 28.07]], "largest_force_eV_per_A": 0.022}, "notes_on_the_results": {"known_limit": "Against measurements of liquid metals on crystals with a gap, this method's works of separation did worse than predicting no change. They are those of ideal, clean faces, and can be many times the measured ones, above all on diamond, SiC and nitrides. Our DFT code often warns that a k-mesh, which is shifted off Γ, lacks the crystal's symmetry. For 107 bulk crystals with that warning, the HSE06 gaps were within 0.1 eV of VASP's. Its effect on the slabs is untested. ", "warnings": ["The Fermi level has reached r²SCAN's own conduction band, whose carriers hold it back, so the barriers are less sure. The edges are read just behind the relaxed atoms."]}, "run_times": ["structure search with the learned potential PET-MAD and D3 (58 atoms): 123 s on 16 vCPUs (AMD EPYC).", "r²SCAN+rVV10 potentials and edges of a bulk crystal in our DFT code (12 atoms): 10 s on 16 vCPUs (Intel Xeon).", "HSE06 band edges of a bulk crystal in our DFT code (12 atoms): 11 s on 16 vCPUs (AMD EPYC).", "r²SCAN+rVV10 relaxation of a slab in our DFT code, 4 runs (16 to 58 atoms): 162 to 3,114 s each on 16 vCPUs (AMD EPYC).", "r²SCAN+rVV10 single point of a slab in our DFT code, 4 runs (16 to 58 atoms): 86 to 398 s each on 16 vCPUs (AMD EPYC).", "r²SCAN+rVV10 relaxation of a slab in our DFT code (42 atoms): 63 s on 16 vCPUs (AMD EPYC).", "r²SCAN+rVV10 single point of a slab in our DFT code (42 atoms): 44 s on 16 vCPUs (AMD EPYC)."]}